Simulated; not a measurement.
{"formula": "ScGa6", "space_group": "P4/nbm", "property": "Bader charges", "method": {"name": "r²SCAN, with Bader's analysis of the density", "program": "our DFT code", "known_error": "In our tests on over 100 crystals, our DFT code's and VASP's mean charges of an element differed by 0.01 e in the median, and by about 0.3 e at most, in perchlorates, where our DFT code's match a calculation with all the electrons."}, "notes": ["Sites are numbered by element in the order of the structure's list, and are given only where an element's atoms differ by 0.05 e or more.", "A Bader charge is not an oxidation state: in a salt it's usually smaller, and in an alloy it also counts how the atoms share the space.", "Our own script averages the atoms' charges, and gives any maximum of the density on a bond between two like atoms of a non-metal or metalloid to those atoms.", "Electrons between the atoms, as in an electride, count as an atom's unless the density has a maximum there."], "values": {"mean_charges_e": {"Sc": 1.5, "Ga": -0.25}, "charges_of_unlike_sites_e": {"Ga1": -0.55, "Ga2": -0.1}, "mean_basin_volumes_Å3": {"Sc": 13.1, "Ga": 18.8}}, "structure": {"origin_choice": 2, "cell": {"a": 5.846, "c": 7.356}, "sites": [["Sc", "2c", 0.75, 0.25, 0], ["Ga", "4g", 0.25, 0.25, 0.1614], ["Ga", "8m", 0.0768, 0.9232, 0.351]], "relaxed_in": "r²SCAN", "starting_structure": "a guess, made by putting other elements into another crystal's structure, and relaxing or resizing it with learned potentials"}, "ground_state": {"method": "r²SCAN", "program": "our DFT code", "energy_above_hull_meV_per_atom": 49, "magnetic_order": "none"}, "run_times": {"this_property": ["Our DFT code, r²SCAN single point with Bader charges (14 atoms, 360 k-points): 59 s on 4 vCPUs (Intel Xeon)."]}}